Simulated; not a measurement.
{"series": "Reactions with H2 in the gas: hydrogenolysis, by its H–H, at a precursor's F", "what_changes": "the precursor, which may be a fragment of one or the product of its earlier exchanges, and may never have been made", "about": "These values are gathered from the members' own records, and the series may have further members that aren't given here. A pair of members is compared in the methods that have both. The methods disagree on it if two put it in opposite orders, each by more than any stated margin, and it's otherwise too close to tell if one is within that margin. Signs are counted likewise. A percentage is null where the mean size is within the margin. Agreement between methods doesn't show that they're right.", "quantities": [{"quantity": "the reaction's enthalpy at 298 K, in kJ/mol", "methods_and_checks": ["Single points in def2-TZVPD in PySCF, on ωB97X-D3(BJ) structures (or in a few cases ωB97X-V's) that the learned potential OrbMol-v2 proposed, with harmonic thermal terms. Each is one reaction of free molecules in the gas, which was listed by rule, and the pair may react faster in another way. Against measurements on small molecules, ωB97M-V missed three of our five marks. Its reaction enthalpies are off by 7 kJ/mol on average (8%) in 27 cases with no transition metal, which passed, and by 20 (24%) in 14 with one, which missed. Its 16 rates of abstraction are off threefold on average, which passed. Its 12 other rates are off twentyfold, and their changes between like cases by 106%, which missed. The worst are its only two of transition metals: Ti(NMe2)4 with NH3 is ten million times too slow, for no known reason, and Fe(CO)4 with H2, which changes spin, 20,000 times too fast. Its 20 activation energies are off by 7 kJ/mol (42%), which missed. In that order CCSD(T), which lacks that Ti case, is off by 6%, 16%, elevenfold, eightfold and 21%. Four more cases have no calculated rate. Nearly all the rates are of silanes and germanes, and none is of Mo, W, Ru, Rh or Ir, nor of an exchange between centres, a silylation, an addition to an oxo or a transfer of O."], "members": [{"member": "AlH2F + H2 → AlH3 + HF", "ωB97M-V": 176.7, "PW6B95-D3(BJ)": 178.0, "PBE0-D3(BJ)": 169.1, "r²SCAN-D4": 184.9}, {"member": "AlHF2 + H2 → AlH2F + HF", "ωB97M-V": 173.1, "PW6B95-D3(BJ)": 174.4, "PBE0-D3(BJ)": 166.2, "r²SCAN-D4": 182.4}, {"member": "GaH2F + H2 → GaH3 + HF", "ωB97M-V": 89.5, "PW6B95-D3(BJ)": 93.1, "PBE0-D3(BJ)": 84.6, "r²SCAN-D4": 99.1}, {"member": "GaHF2 + H2 → GaH2F + HF", "ωB97M-V": 75.4, "PW6B95-D3(BJ)": 78.1, "PBE0-D3(BJ)": 70.9, "r²SCAN-D4": 85.3}, {"member": "HfH2F2 + H2 → HfH3F + HF", "ωB97M-V": 230.4, "PW6B95-D3(BJ)": 233.0, "PBE0-D3(BJ)": 226.2, "r²SCAN-D4": 243.8}, {"member": "HfH3F + H2 → HfH4 + HF", "ωB97M-V": 241.7, "PW6B95-D3(BJ)": 243.5, "PBE0-D3(BJ)": 236.9, "r²SCAN-D4": 254.8}, {"member": "HfHF3 + H2 → HfH2F2 + HF", "ωB97M-V": 217.8, "PW6B95-D3(BJ)": 221.0, "PBE0-D3(BJ)": 214.3, "r²SCAN-D4": 231.9}, {"member": "InH2F + H2 → InH3 + HF", "ωB97M-V": 64.7, "PW6B95-D3(BJ)": 69.2, "PBE0-D3(BJ)": 60.2, "r²SCAN-D4": 76.6}, {"member": "InHF2 + H2 → InH2F + HF", "ωB97M-V": 42.4, "PW6B95-D3(BJ)": 44.8, "PBE0-D3(BJ)": 37.1, "r²SCAN-D4": 52.6}, {"member": "IrHF5 + H2 → IrH2F4 + HF (IrHF5 as a quartet)", "note": "Its own record has doubts.", "ωB97M-V": -169.1, "PW6B95-D3(BJ)": -147.9, "PBE0-D3(BJ)": -143.5, "r²SCAN-D4": -81.4}, {"member": "MoHF5 + H2 → MoH2F4 + HF", "note": "Its own record has doubts.", "ωB97M-V": 35.2, "PW6B95-D3(BJ)": 43.5, "PBE0-D3(BJ)": 38.8, "r²SCAN-D4": 71.5}, {"member": "NbH2F3 + H2 → NbH3F2 + HF", "ωB97M-V": 111.4, "PW6B95-D3(BJ)": 117.5, "PBE0-D3(BJ)": 108.3, "r²SCAN-D4": 138.5}, {"member": "NbH3F2 + H2 → NbH4F + HF", "ωB97M-V": 217.8, "PW6B95-D3(BJ)": 220.2, "PBE0-D3(BJ)": 214.8, "r²SCAN-D4": 233.9}, {"member": "NbHF4 + H2 → NbH2F3 + HF", "ωB97M-V": 161.5, "PW6B95-D3(BJ)": 162.4, "PBE0-D3(BJ)": 157.1, "r²SCAN-D4": 178.1}, {"member": "PtH2F4 + H2 → PtH3F3 + HF (PtH3F3 as a triplet)", "note": "Its own record has doubts.", "ωB97M-V": 247.4, "PBE0-D3(BJ)": 208.5, "r²SCAN-D4": 179.0}, {"member": "PtHF5 + H2 → PtH2F4 + HF (PtHF5 as a triplet)", "note": "Its own record has doubts.", "ωB97M-V": -502.4, "PW6B95-D3(BJ)": -461.8, "PBE0-D3(BJ)": -450.8, "r²SCAN-D4": -354.6}, {"member": "RuH(O)F3 + H2 → RuH2(O)F2 + HF", "note": "Its own record has doubts.", "ωB97M-V": -55.3, "PW6B95-D3(BJ)": -45.7, "PBE0-D3(BJ)": -51.9, "r²SCAN-D4": -19.4}, {"member": "RuH2(O)F2 + H2 → RuH3(O)F + HF", "note": "Its own record has doubts.", "ωB97M-V": -44.5, "PW6B95-D3(BJ)": -38.9, "PBE0-D3(BJ)": -46.5, "r²SCAN-D4": -20.2}, {"member": "RuH3F2 + H2 → RuH4F + HF", "ωB97M-V": -13.3, "PW6B95-D3(BJ)": -9.1, "PBE0-D3(BJ)": -22.2, "r²SCAN-D4": -4.1}, {"member": "SiH2F2 + H2 → SiH3F + HF", "ωB97M-V": 140.1, "PW6B95-D3(BJ)": 140.0, "PBE0-D3(BJ)": 131.4, "r²SCAN-D4": 147.1}, {"member": "SiH3F + H2 → SiH4 + HF", "ωB97M-V": 112.7, "PW6B95-D3(BJ)": 113.0, "PBE0-D3(BJ)": 103.7, "r²SCAN-D4": 117.8}, {"member": "SiHF3 + H2 → SiH2F2 + HF", "ωB97M-V": 148.3, "PW6B95-D3(BJ)": 148.1, "PBE0-D3(BJ)": 140.2, "r²SCAN-D4": 156.9}, {"member": "TaH2F3 + H2 → TaH3F2 + HF", "ωB97M-V": 156.6, "PW6B95-D3(BJ)": 160.2, "PBE0-D3(BJ)": 149.9, "r²SCAN-D4": 175.8}, {"member": "TaH3F2 + H2 → TaH4F + HF", "ωB97M-V": 219.2, "PW6B95-D3(BJ)": 223.0, "PBE0-D3(BJ)": 217.2, "r²SCAN-D4": 236.5}, {"member": "TaHF4 + H2 → TaH2F3 + HF", "ωB97M-V": 174.6, "PW6B95-D3(BJ)": 175.2, "PBE0-D3(BJ)": 168.6, "r²SCAN-D4": 188.4}, {"member": "TiH2F2 + H2 → TiH3F + HF", "ωB97M-V": 218.8, "PW6B95-D3(BJ)": 223.3, "PBE0-D3(BJ)": 219.1, "r²SCAN-D4": 238.4}, {"member": "TiH3F + H2 → TiH4 + HF", "ωB97M-V": 231.9, "PW6B95-D3(BJ)": 235.6, "PBE0-D3(BJ)": 231.5, "r²SCAN-D4": 250.5}, {"member": "TiHF3 + H2 → TiH2F2 + HF", "ωB97M-V": 201.5, "PW6B95-D3(BJ)": 207.0, "PBE0-D3(BJ)": 203.4, "r²SCAN-D4": 224.5}, {"member": "WH(O)F3 + H2 → WH2(O)F2 + HF", "ωB97M-V": 103.1, "PW6B95-D3(BJ)": 107.0, "PBE0-D3(BJ)": 99.8, "r²SCAN-D4": 126.2}, {"member": "WH2(O)F2 + H2 → WH3(O)F + HF", "ωB97M-V": 79.2, "PW6B95-D3(BJ)": 82.4, "PBE0-D3(BJ)": 74.0, "r²SCAN-D4": 98.2}, {"member": "WH2F4 + H2 → WH3F3 + HF", "note": "Its own record has doubts.", "ωB97M-V": 70.1, "PW6B95-D3(BJ)": 78.4, "PBE0-D3(BJ)": 70.6, "r²SCAN-D4": 100.4}, {"member": "WH3(O)F + H2 → WH4(O) + HF", "ωB97M-V": 185.6, "PW6B95-D3(BJ)": 188.0, "PBE0-D3(BJ)": 181.2, "r²SCAN-D4": 200.3}, {"member": "WH3F3 + H2 → WH4F2 + HF", "ωB97M-V": 112.2, "PW6B95-D3(BJ)": 110.1, "PBE0-D3(BJ)": 100.6, "r²SCAN-D4": 125.0}, {"member": "WHF5 + H2 → WH2F4 + HF", "ωB97M-V": 76.9, "PW6B95-D3(BJ)": 78.9, "PBE0-D3(BJ)": 71.8, "r²SCAN-D4": 99.8}, {"member": "ZrH2F2 + H2 → ZrH3F + HF", "ωB97M-V": 229.6, "PW6B95-D3(BJ)": 231.6, "PBE0-D3(BJ)": 225.4, "r²SCAN-D4": 242.8}, {"member": "ZrHF3 + H2 → ZrH2F2 + HF", "ωB97M-V": 219.4, "PW6B95-D3(BJ)": 222.3, "PBE0-D3(BJ)": 216.1, "r²SCAN-D4": 233.6}], "agreement": {"margin": 4.0, "all methods": {"on_each_member's_sign": {"agree": 36, "disagree": 0}, "on_each_pair's_order": {"agree": 581, "disagree": 16, "too_close_to_tell": 33}}, "PBE0-D3(BJ) against ωB97M-V": {"on_each_member's_sign": {"agree": 36, "disagree": 0}, "on_each_pair's_order": {"agree": 593, "disagree": 9, "too_close_to_tell": 28}, "mean_difference": -2.71, "mean_absolute_difference_as_percent_of_the_mean_size": 4.9, "mean_absolute_difference_in_changes_between_members_as_percent_of_their_mean_size": 7.2}, "r²SCAN-D4 against ωB97M-V": {"on_each_member's_sign": {"agree": 36, "disagree": 0}, "on_each_pair's_order": {"agree": 581, "disagree": 16, "too_close_to_tell": 33}, "mean_difference": 19.9, "mean_absolute_difference_as_percent_of_the_mean_size": 15.3, "mean_absolute_difference_in_changes_between_members_as_percent_of_their_mean_size": 16.8}, "PW6B95-D3(BJ) against ωB97M-V": {"on_each_member's_sign": {"agree": 35, "disagree": 0}, "on_each_pair's_order": {"agree": 567, "disagree": 0, "too_close_to_tell": 28}, "mean_difference": 4.76, "mean_absolute_difference_as_percent_of_the_mean_size": 3.2, "mean_absolute_difference_in_changes_between_members_as_percent_of_their_mean_size": 4.1}}}, {"quantity": "the enthalpy of the fastest path's highest saddle over the free reactants at 298 K, in kJ/mol", "methods_and_checks": ["Single points in def2-TZVPD in PySCF, on ωB97X-D3(BJ) structures (or in a few cases ωB97X-V's) that the learned potential OrbMol-v2 proposed, with harmonic thermal terms. Each is one reaction of free molecules in the gas, which was listed by rule, and the pair may react faster in another way. Against measurements on small molecules, ωB97M-V missed three of our five marks. Its reaction enthalpies are off by 7 kJ/mol on average (8%) in 27 cases with no transition metal, which passed, and by 20 (24%) in 14 with one, which missed. Its 16 rates of abstraction are off threefold on average, which passed. Its 12 other rates are off twentyfold, and their changes between like cases by 106%, which missed. The worst are its only two of transition metals: Ti(NMe2)4 with NH3 is ten million times too slow, for no known reason, and Fe(CO)4 with H2, which changes spin, 20,000 times too fast. Its 20 activation energies are off by 7 kJ/mol (42%), which missed. In that order CCSD(T), which lacks that Ti case, is off by 6%, 16%, elevenfold, eightfold and 21%. Four more cases have no calculated rate. Nearly all the rates are of silanes and germanes, and none is of Mo, W, Ru, Rh or Ir, nor of an exchange between centres, a silylation, an addition to an oxo or a transfer of O."], "members": [{"member": "GaH2F + H2 → GaH3 + HF", "ωB97M-V": 100.0, "PW6B95-D3(BJ)": 101.3, "PBE0-D3(BJ)": 88.2, "r²SCAN-D4": 87.7}, {"member": "GaHF2 + H2 → GaH2F + HF", "ωB97M-V": 102.2, "PW6B95-D3(BJ)": 103.9, "PBE0-D3(BJ)": 91.1, "r²SCAN-D4": 90.2}, {"member": "InH2F + H2 → InH3 + HF", "ωB97M-V": 76.4, "PW6B95-D3(BJ)": 78.5, "PBE0-D3(BJ)": 66.1, "r²SCAN-D4": 66.0}, {"member": "InHF2 + H2 → InH2F + HF", "ωB97M-V": 77.0, "PW6B95-D3(BJ)": 79.2, "PBE0-D3(BJ)": 67.3, "r²SCAN-D4": 66.8}, {"member": "NbH2F3 + H2 → NbH3F2 + HF", "ωB97M-V": 118.4, "PW6B95-D3(BJ)": 121.9, "PBE0-D3(BJ)": 109.3, "r²SCAN-D4": 117.5}, {"member": "NbHF4 + H2 → NbH2F3 + HF", "ωB97M-V": 146.3, "PW6B95-D3(BJ)": 148.1, "PBE0-D3(BJ)": 136.6, "r²SCAN-D4": 139.9}, {"member": "RuH(O)F3 + H2 → RuH2(O)F2 + HF", "note": "Its own record has doubts.", "ωB97M-V": 106.6, "PW6B95-D3(BJ)": 105.5, "PBE0-D3(BJ)": 96.4, "r²SCAN-D4": 94.1}, {"member": "SiH2F2 + H2 → SiH3F + HF", "ωB97M-V": 241.1, "PW6B95-D3(BJ)": 239.6, "PBE0-D3(BJ)": 227.1, "r²SCAN-D4": 231.7}, {"member": "SiH3F + H2 → SiH4 + HF", "ωB97M-V": 240.0, "PW6B95-D3(BJ)": 239.2, "PBE0-D3(BJ)": 225.5, "r²SCAN-D4": 229.1}, {"member": "SiHF3 + H2 → SiH2F2 + HF", "ωB97M-V": 253.7, "PW6B95-D3(BJ)": 253.1, "PBE0-D3(BJ)": 240.5, "r²SCAN-D4": 243.9}, {"member": "TaH2F3 + H2 → TaH3F2 + HF", "ωB97M-V": 136.8, "PW6B95-D3(BJ)": 140.4, "PBE0-D3(BJ)": 127.3, "r²SCAN-D4": 136.4}, {"member": "TaHF4 + H2 → TaH2F3 + HF", "ωB97M-V": 157.3, "PW6B95-D3(BJ)": 159.3, "PBE0-D3(BJ)": 148.2, "r²SCAN-D4": 153.8}, {"member": "WH(O)F3 + H2 → WH2(O)F2 + HF", "ωB97M-V": 152.3, "PW6B95-D3(BJ)": 152.1, "PBE0-D3(BJ)": 142.4, "r²SCAN-D4": 147.5}, {"member": "WH2(O)F2 + H2 → WH3(O)F + HF", "ωB97M-V": 112.0, "PW6B95-D3(BJ)": 112.0, "PBE0-D3(BJ)": 98.7, "r²SCAN-D4": 103.7}, {"member": "WH3F3 + H2 → WH4F2 + HF", "ωB97M-V": 109.8, "PW6B95-D3(BJ)": 117.6, "PBE0-D3(BJ)": 105.7, "r²SCAN-D4": 109.6}, {"member": "WHF5 + H2 → WH2F4 + HF", "ωB97M-V": 107.5, "PW6B95-D3(BJ)": 107.9, "PBE0-D3(BJ)": 95.8, "r²SCAN-D4": 102.6}], "agreement": {"margin": 4.0, "all methods": {"on_each_member's_sign": {"agree": 16, "disagree": 0}, "on_each_pair's_order": {"agree": 106, "disagree": 0, "too_close_to_tell": 14}}, "PW6B95-D3(BJ) against ωB97M-V": {"on_each_member's_sign": {"agree": 16, "disagree": 0}, "on_each_pair's_order": {"agree": 110, "disagree": 0, "too_close_to_tell": 10}, "mean_difference": 1.39, "mean_absolute_difference_as_percent_of_the_mean_size": 1.4, "mean_absolute_difference_in_changes_between_members_as_percent_of_their_mean_size": 4.1}, "PBE0-D3(BJ) against ωB97M-V": {"on_each_member's_sign": {"agree": 16, "disagree": 0}, "on_each_pair's_order": {"agree": 110, "disagree": 0, "too_close_to_tell": 10}, "mean_difference": -10.7, "mean_absolute_difference_as_percent_of_the_mean_size": 7.7, "mean_absolute_difference_in_changes_between_members_as_percent_of_their_mean_size": 4.4}, "r²SCAN-D4 against ωB97M-V": {"on_each_member's_sign": {"agree": 16, "disagree": 0}, "on_each_pair's_order": {"agree": 110, "disagree": 0, "too_close_to_tell": 10}, "mean_difference": -7.31, "mean_absolute_difference_as_percent_of_the_mean_size": 5.2, "mean_absolute_difference_in_changes_between_members_as_percent_of_their_mean_size": 8.1}}}]}